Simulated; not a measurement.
{"formula": "Zr3Pd4P4", "space_group": "Pm", "property": "orbital make-up of the electronic states", "method": {"name": "r²SCAN, with Löwdin's projections of the states", "program": "our DFT code", "known_error": "In our tests on 61 crystals, our DFT code and VASP agreed within 0.05 eV on a centre and 1 point on a share nine times in ten, but another choice of orbitals often changes a share by 10 to 60% of itself, and typically moves a centre by 0.1 eV, or by 0.3 for an early metal's d and 0.7 for a metal's p."}, "notes": ["Our DFT code projects the states on free atoms' orbitals, made orthogonal by Löwdin's method, and our own script averages over energy, so counts and shares are approximate.", "A shell's centre is the mean energy of the middle 80% of its filled states, over all its element's atoms, and its marks are the means around their 10% and 90% points. Its count includes its share of the bonds, so a formally empty shell has one too.", "Energies are from the Fermi level, and states are counted down to −12 eV, or −17 for Zr 4d and P 3p. A shell may have gaps between its marks, so its centre is a mean and needn't be a level. Weight in a distant band can pull a mark far out, and the centre too.", "Densities of states are of both spins, and are converged to about 5%, except beside narrow peaks and in dips. Those at the Fermi level are averaged over about 0.1 eV, so beside a steep edge they take in its tail.", "The rest of the states lies in shells that aren't named, such as most elements' outer s, or in no orbital, as between the atoms. Most metals' empty p shells aren't projected on, so their neighbours' counts and shares take in part of that weight."], "structure": {"cell": {"a": 6.529, "b": 3.813, "c": 7.462, "beta": 90.28}, "sites": [["Zr", "1a", 0, 0, 0], ["Zr", "1a", 0.4964, 0, 0.1473], ["Zr", "1b", 0.5645, 0.5, 0.5168], ["Pd", "1a", 0.3859, 0, 0.7678], ["Pd", "1a", 0.887, 0, 0.3948], ["Pd", "1b", 0.1787, 0.5, 0.2771], ["Pd", "1b", 0.6758, 0.5, 0.8894], ["P", "1a", 0.284, 0, 0.4551], ["P", "1a", 0.7925, 0, 0.7044], ["P", "1b", 0.2788, 0.5, 0.9574], ["P", "1b", 0.7868, 0.5, 0.2045]], "relaxed_in": "r²SCAN", "starting_structure": "a guess, made by putting other elements into a known structure and scaling its cell"}, "values": {"filled_shells": {"Zr 4d": {"electrons_per_atom": 3.0, "centre_eV": -3.14, "lower_mark_eV": -7.9, "upper_mark_eV": -0.8}, "Pd 4d": {"electrons_per_atom": 9.2, "centre_eV": -3.93, "lower_mark_eV": -5.9, "upper_mark_eV": -1.8}, "P 3p": {"electrons_per_atom": 3.8, "centre_eV": -4.24, "lower_mark_eV": -6.5, "upper_mark_eV": -1.2}}, "states_at_the_fermi_level_per_eV_per_atom": 0.11, "mean_states_per_eV_per_atom_in_ranges_from_the_fermi_level": {"−1.5 to 0 eV": 0.46, "−0.3 to 0 eV": 0.12, "0 to 0.3 eV": 0.16, "0 to 1.5 eV": 0.46}, "shares_at_the_fermi_level_percent": {"Zr 4d": 49, "Pd 4d": 23, "P 3p": 21, "the rest": 6}, "states_at_the_fermi_level_per_eV_per_atom_of_its_element": {"Zr 4d": 0.2, "Pd 4d": 0.072, "P 3p": 0.066}}, "ground_state": {"method": "r²SCAN", "program": "our DFT code", "energy_above_hull_meV_per_atom": 12, "magnetic_order": "none"}, "notes_on_the_results": {"notes": ["Within 1.5 eV of the Fermi level the density of states, per eV and atom and averaged over about 0.1 eV, is highest (0.76) at −0.80 eV. Within 1.5 eV of the Fermi level it is lowest (0.10) at −0.10 eV."]}, "run_times": {"this_property": ["Our DFT code, r²SCAN single point with density of states (11 atoms, 270 k-points, 1,530-point k-mesh for the density of states): 72 s on 16 vCPUs (AMD EPYC)."]}}